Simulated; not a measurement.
{"material": "P6₄22 TaSi₂(10-11) on Pnma Ca₂Si(001)", "family": "metals on semiconductors and insulators", "design": {"substrate": "Ca2Si", "film": "TaSi2", "fit": 1}, "method": "One abrupt interface between two stoichiometric slabs in vacuum, at 0 K, with the film strained to the substrate. Indices are on the axes of each space group's standard setting. Each crystal was relaxed beforehand in r²SCAN+rVV10 in VASP. The learned potential PET-MAD ranked its faces and endings, and with D3 chose the arrangement, and but for magnetic metals and some other magnets set the film's thinning and inner displacements and each slab's far face, which DFT holds as they are. r²SCAN+rVV10 in our DFT code (PAW, 480 eV, dipole correction) relaxed up to 6 Å on each side of the interface, and the same atoms of each slab alone, for up to three pairs of endings. The values are those of the pair with the highest work of separation less the cost of its two cuts, which is the potential's less what the bare slabs gain in DFT. Band edges are those of the unstrained bulk crystals in HSE06, plus any spin–orbit shift from r²SCAN in VASP, lined up by the atoms' potentials in each slab's middle, and followed to the interface along any field there.", "check_against_measurements": {"summary": "The barriers were compared with published measurements on 249 pairs, whatever face was measured and with a pair's two barriers related by its measured gap, and were 0.45 eV off for electrons and 0.53 for holes (root mean square), with the largest misses on wide gaps. Their differences between two substrates under one metal beat predicting none, though for electrons only narrowly without the gaps of over 5 eV, but those between two metals on one substrate didn't: they were 0.44 eV off against 0.38, though 70% of those measured at 0.2 eV or more had the right sign. The works were compared with those of 62 pairs, mostly from liquid drops on ceramics or glass and then raised by 28% (the median by which the solid metals' calculated surface energies exceed their liquids' measured surface tensions), and were 0.76 J/m² too high on average, most of all on nitrides, SiC and diamond, and their differences were worse than predicting none (1.04 against 0.54 J/m²). The dipole is unchecked. Where two metals' barriers were calculated to differ by 0.65 eV or more, the measured difference was typically a third of that, so a ranking of metals is the calculation's, and may not hold in real contacts. The 25 electron barriers that were calculated at 0.6 eV or less, with 1.5 eV or more for holes, were 0.5 eV too low on average. About a fifth of the library was added after this comparison: most of its magnets, ordered alloys and semimetals, every crystal of over 24 atoms, and those with Pr, Nd or a noble gas. Eleven electron barriers with those metals, seven of them Cr's, were then 0.77 eV off, or 0.43 without Cr on BN, which was 2.2 eV too low. Three more were stopped unfinished.", "properties": {"electron barrier": {"bar": "missed, with an error in a change of substrate of 0.63 eV, against a bar of 0.40 and 1.31 for predicting no change", "least_change_taken_as_resolved": "0.65 eV"}, "hole barrier": {"bar": "missed, with an error in a change of substrate of 0.80 eV, against a bar of 0.40 and 1.71 for predicting no change", "least_change_taken_as_resolved": "0.8 eV"}}, "failed": {"a barrier's change between two metals on one substrate": "an error of 0.44 eV, against a bar of 0.40 and 0.38 for predicting no change", "work of separation": "an error in a change of 1.04 J/m², against a bar of 0.45 and 0.54 for predicting no change"}}, "known_limit": "Against measurements of liquid metals on crystals with a gap, this method's works of separation did worse than predicting no change. They are those of ideal, clean faces, and can be many times the measured ones, above all on diamond, SiC and nitrides.", "warnings": ["Nothing tests how far the two crystals would react in time, or whether this interface could be grown. Other faces, endings or oxygen contents can give very different values."], "caution": "Some of these results are doubtful; see the notes after them.", "substrate": {"formula": "Ca2Si", "space_group": "Pnma", "lattice_lengths_A": [7.59, 4.809, 8.998], "face": "(001)", "cells_in_the_ending": 1, "outer_planes_before_relaxing": "Ca, CaSi at 0.8 Å, CaSi at 2.4 Å", "on_the_relaxed_bare_face": "each element's outermost atom lies at a depth of 0.0 Å for Ca and 0.6 Å for Si", "hse06_gap_eV": 0.68, "r2scan_rvv10_gap_without_spin_orbit_coupling_eV": 0.5, "spin_orbit_coupling_included": false, "bare_ionisation_energy_eV": 2.78, "bare_electron_affinity_eV": 2.11}, "film": {"formula": "TaSi2", "space_group": "P6_422", "lattice_lengths_A": [4.767, 4.767, 6.553], "face": "(10-11)", "cells_in_the_ending": 1, "outer_planes_before_relaxing": "Si, TaSi at 0.5 Å, Ta at 1.1 Å, TaSi at 1.7 Å", "on_the_relaxed_bare_face": "each element's outermost atom lies at a depth of 0.0 Å for Si and 0.6 Å for Ta", "note": "The lattice lengths are the unstrained crystal's, and the bare levels the strained film's.", "bare_work_function_eV": 4.61}, "fit": "2 cells of TaSi₂(10-11) on 2 of Ca₂Si(001), with [1-210] along [010], in 73.0 Å² and 132 atoms; the film is strained by +0.9% and −2.0% in the plane and +0.5% along its normal", "values": {"electron_barrier_eV": 0.25, "hole_barrier_eV": 0.42, "work_of_separation_J_per_m2": 2.05, "shortest_distance_across_A": 2.33, "interface_dipole_eV": 2.25}, "standard_errors": {"work_of_separation_J_per_m2": 0.1, "electron_barrier_eV": 0.06, "hole_barrier_eV": 0.06, "interface_dipole_eV": 0.03}, "definitions": {"electron_barrier_eV": "The substrate's conduction edge less the Fermi level.", "hole_barrier_eV": "The Fermi level less the substrate's valence edge.", "work_of_separation_J_per_m2": "The energy to part the interface into two relaxed slabs, with the film still strained.", "shortest_distance_across_A": "The shortest distance between an atom of the substrate and one of the film.", "interface_dipole_eV": "How far joining raises the film's levels against the substrate's, from where a common vacuum level puts them.", "standard_errors": "Rough allowances for tied endings, a field in a slab, charge in r²SCAN's bands or a semimetal's gap on the k-mesh. They aren't statistical, and leave out the method's own error."}, "search": ["the learned potential PET-MAD, with D3's dispersion, relaxed 48 placings of 3 pairs of endings, and has a work of separation of 2.29 J/m² for this one", "Ca₂Si ends, before relaxing and in one cell of its face, in Ca, CaSi at 0.8 Å, CaSi at 2.4 Å", "TaSi₂ ends, before relaxing and in one cell of its face, in Si, TaSi at 0.5 Å, Ta at 1.1 Å, TaSi at 1.7 Å", "TaSi₂ is chiral, and the search may have laid it in either hand"], "other_endings": ["in the same DFT with TaSi₂ ending in Si, Si at 0.7 Å, TaSi at 1.2 Å, Ta at 1.8 Å (the cut goes through a plane of Si₂, and leaves it partly filled, with Si), which ranks 0.10 J/m² behind: electron barrier 0.37 eV, hole barrier 0.30 eV, dipole +2.20 eV and work of separation 1.84 J/m², with a bare work function of 4.68 eV for TaSi₂ and Si–Si nearest across (its joined cell's furthest atom, of Si, moved 0.98 Å)", "in the same DFT with TaSi₂ ending in Si₂, Si at 0.7 Å, TaSi at 1.2 Å, Ta at 1.8 Å, which ranks 0.18 J/m² behind: electron barrier 0.55 eV, hole barrier 0.13 eV, dipole +2.32 eV and work of separation 1.88 J/m², with a bare work function of 4.98 eV for TaSi₂ and Si–Si nearest across (its joined cell's furthest atom, of Si, moved 1.18 Å; less sure, for charge in r²SCAN's own bands)", "another pair of endings ties with the first, in this ranking or in the potential's alone, so its values could have come first"], "bonding": "shortest distance across 2.33 Å (Si–Si, the film's atom first); contacts within 1.17 times their covalent radii and 0.7 Å of both atoms' shortest: Si–Si 2.7 per nm² at 2.33–2.50 Å, Ta–Si 4.1 per nm² at 2.74–2.99 Å, Si–Ca 8.2 per nm² at 2.84–3.14 Å, Ta–Ca 4.1 per nm² at 3.07–3.23 Å", "structure": {"cell_A": [[4.809, 0.0, 0.0], [0.0, 15.18, 0.0], [0.0, 0.0, 50.4]], "symbols": "Ca Si Ca Ca Si Ca Ca Si Ca Ca Si Ca Ca Si Ca Ca Si Ca Ca Si Ca Ca Si Ca Ca Si Ca Ca Si Ca Ca Si Ca Ca Si Ca Ca Si Ca Ca Si Ca Ca Si Ca Ca Si Ca Ca Si Ca Ca Si Ca Ca Si Ca Ca Si Ca Si Si Si Si Ta Ta Ta Si Si Si Si Si Si Ta Ta Ta Si Si Si Si Si Si Ta Ta Ta Si Si Si Si Si Si Ta Ta Ta Si Si Si Si Si Si Ta Ta Ta Si Si Si Si Si Si Ta Ta Ta Si Si Si Si Si Si Ta Ta Ta Si Si Si Si Si Si Ta Ta Ta Si Si", "substrate_atoms": 60, "positions_from_the_learned_potential_A": [[3.61, 3.54, 7.44], [1.2, 1.94, 8.07], [1.19, 6.58, 8.08], [3.61, 1.07, 9.55], [3.6, 5.68, 9.71], [1.2, 3.68, 10.46], [1.21, 7.48, 11.73], [3.61, 1.92, 12.4], [3.61, 4.97, 12.66], [1.2, 2.62, 14.01], [1.2, 5.67, 14.27], [3.61, 0.15, 14.94], [3.61, 3.94, 16.23], [1.2, 1.87, 16.9], [1.2, 6.42, 17.16], [3.61, 1.17, 18.51], [3.61, 5.72, 18.77], [1.2, 3.65, 19.44], [1.2, 7.44, 20.73], [3.61, 1.92, 21.4], [3.61, 4.97, 21.66], [1.2, 2.62, 23.01], [1.2, 5.67, 23.27], [3.61, 0.17, 23.89], [3.56, 3.83, 25.19], [1.1, 1.93, 25.84], [1.21, 6.26, 26.34], [3.43, 1.11, 27.64], [3.39, 4.97, 28.05], [1.07, 3.39, 28.52], [3.61, 11.13, 7.44], [1.2, 9.53, 8.07], [1.19, 14.17, 8.08], [3.61, 8.66, 9.55], [3.6, 13.27, 9.71], [1.2, 11.27, 10.46], [1.21, 15.07, 11.73], [3.61, 9.51, 12.4], [3.61, 12.56, 12.66], [1.2, 10.21, 14.01], [1.2, 13.26, 14.27], [3.61, 7.74, 14.94], [3.61, 11.53, 16.23], [1.2, 9.46, 16.9], [1.2, 14.01, 17.16], [3.61, 8.76, 18.51], [3.61, 13.31, 18.77], [1.2, 11.24, 19.44], [1.2, 15.03, 20.73], [3.61, 9.51, 21.4], [3.61, 12.56, 21.66], [1.2, 10.21, 23.01], [1.2, 13.26, 23.27], [3.62, 7.74, 23.96], [3.64, 11.51, 25.09], [1.28, 9.24, 25.77], [1.2, 14.23, 26.11], [3.74, 8.79, 27.74], [3.69, 13.27, 27.6], [1.23, 11.39, 27.79], [2.22, 9.1, 42.82], [2.98, 6.83, 42.96], [3.28, 11.51, 42.31], [4.77, 6.92, 41.52], [4.65, 9.43, 41.68], [0.99, 12.36, 41.18], [2.24, 7.64, 40.47], [2.27, 10.19, 40.49], [3.44, 12.98, 40.05], [4.59, 10.85, 39.4], [4.58, 8.36, 39.34], [3.44, 6.19, 38.75], [2.31, 9.04, 38.22], [2.25, 11.61, 38.21], [1.04, 6.88, 37.64], [4.66, 9.76, 37.06], [4.72, 12.31, 37.02], [3.44, 7.56, 36.52], [2.19, 13.0, 35.9], [2.19, 10.49, 35.87], [1.03, 8.34, 35.24], [4.7, 11.18, 34.76], [2.25, 6.14, 34.75], [3.44, 9.01, 34.17], [2.23, 11.89, 33.56], [4.72, 6.86, 33.59], [1.01, 9.69, 33.07], [2.18, 7.54, 32.46], [4.57, 12.65, 32.38], [3.43, 10.44, 31.77], [0.02, 5.69, 31.44], [4.61, 8.21, 31.29], [1.03, 11.14, 30.79], [2.39, 6.41, 30.17], [2.1, 8.96, 30.16], [3.57, 11.67, 29.49], [4.62, 1.51, 42.82], [0.58, 14.42, 42.96], [0.87, 3.92, 42.31], [2.36, 14.51, 41.52], [2.25, 1.84, 41.68], [3.39, 4.77, 41.18], [4.64, 0.05, 40.47], [4.67, 2.6, 40.49], [1.04, 5.39, 40.05], [2.19, 3.26, 39.4], [2.18, 0.77, 39.34], [1.04, 13.78, 38.75], [4.72, 1.45, 38.22], [4.65, 4.02, 38.21], [3.44, 14.47, 37.64], [2.25, 2.17, 37.06], [2.31, 4.72, 37.02], [1.03, 15.15, 36.52], [4.6, 5.41, 35.9], [4.6, 2.9, 35.87], [3.44, 0.75, 35.24], [2.32, 3.57, 34.76], [4.65, 13.73, 34.73], [1.04, 1.43, 34.13], [4.69, 4.26, 33.58], [2.31, 14.44, 33.49], [3.44, 2.11, 33.02], [4.6, 15.13, 32.4], [2.24, 5.03, 32.43], [1.08, 2.96, 31.65], [2.28, 13.34, 30.88], [2.24, 0.69, 31.26], [3.46, 3.65, 30.68], [4.67, 14.02, 30.06], [4.6, 1.38, 30.22], [0.06, 6.34, 29.19]], "relaxed_positions_A": [[3.61, 3.54, 7.44], [1.2, 1.94, 8.07], [1.19, 6.58, 8.08], [3.61, 1.07, 9.55], [3.6, 5.68, 9.71], [1.2, 3.68, 10.46], [1.21, 7.48, 11.73], [3.61, 1.92, 12.4], [3.61, 4.97, 12.66], [1.2, 2.62, 14.01], [1.2, 5.67, 14.27], [3.61, 0.15, 14.94], [3.61, 3.94, 16.23], [1.2, 1.87, 16.9], [1.2, 6.42, 17.16], [3.61, 1.17, 18.51], [3.61, 5.72, 18.77], [1.2, 3.65, 19.44], [1.2, 7.44, 20.73], [3.61, 1.92, 21.4], [3.61, 4.97, 21.66], [1.2, 2.62, 23.01], [1.2, 5.67, 23.27], [3.62, 0.18, 23.9], [3.55, 3.82, 25.19], [1.1, 1.95, 25.85], [1.19, 6.27, 26.33], [3.45, 1.15, 27.67], [3.39, 4.99, 28.04], [1.05, 3.44, 28.55], [3.61, 11.13, 7.44], [1.2, 9.53, 8.07], [1.19, 14.17, 8.08], [3.61, 8.66, 9.55], [3.6, 13.27, 9.71], [1.2, 11.27, 10.46], [1.21, 15.07, 11.73], [3.61, 9.51, 12.4], [3.61, 12.56, 12.66], [1.2, 10.21, 14.01], [1.2, 13.26, 14.27], [3.61, 7.74, 14.94], [3.61, 11.53, 16.23], [1.2, 9.46, 16.9], [1.2, 14.01, 17.16], [3.61, 8.76, 18.51], [3.61, 13.31, 18.77], [1.2, 11.24, 19.44], [1.2, 15.03, 20.73], [3.61, 9.51, 21.4], [3.61, 12.56, 21.66], [1.2, 10.21, 23.01], [1.2, 13.26, 23.27], [3.6, 7.74, 23.97], [3.65, 11.51, 25.11], [1.29, 9.23, 25.78], [1.21, 14.24, 26.14], [3.75, 8.82, 27.76], [3.72, 13.26, 27.65], [1.23, 11.39, 27.82], [2.21, 9.04, 42.88], [2.97, 6.78, 43.03], [3.27, 11.45, 42.37], [4.76, 6.86, 41.58], [4.65, 9.38, 41.74], [0.98, 12.3, 41.24], [2.23, 7.58, 40.54], [2.26, 10.13, 40.56], [3.44, 12.92, 40.12], [4.59, 10.8, 39.47], [4.58, 8.3, 39.4], [3.43, 6.13, 38.82], [2.31, 8.98, 38.28], [2.24, 11.55, 38.28], [1.03, 6.82, 37.71], [4.65, 9.7, 37.13], [4.71, 12.26, 37.09], [3.43, 7.5, 36.59], [2.19, 12.94, 35.97], [2.19, 10.43, 35.94], [1.02, 8.29, 35.31], [4.7, 11.12, 34.82], [2.25, 6.08, 34.79], [3.42, 8.96, 34.21], [2.21, 11.84, 33.59], [4.7, 6.8, 33.61], [1.0, 9.62, 33.12], [2.16, 7.49, 32.49], [4.54, 12.61, 32.43], [3.42, 10.39, 31.8], [0.07, 5.61, 31.41], [4.59, 8.18, 31.32], [1.01, 11.07, 30.86], [2.41, 6.41, 30.16], [2.07, 8.92, 30.18], [3.58, 11.65, 29.56], [4.62, 1.45, 42.88], [0.57, 14.37, 43.03], [0.87, 3.86, 42.37], [2.35, 14.45, 41.58], [2.24, 1.79, 41.74], [3.39, 4.71, 41.24], [4.63, -0.01, 40.54], [4.67, 2.54, 40.56], [1.03, 5.33, 40.12], [2.18, 3.21, 39.47], [2.17, 0.71, 39.4], [1.03, 13.72, 38.82], [4.71, 1.39, 38.28], [4.65, 3.96, 38.28], [3.43, 14.41, 37.71], [2.24, 2.11, 37.13], [2.31, 4.67, 37.09], [1.02, 15.09, 36.59], [4.59, 5.35, 35.97], [4.59, 2.84, 35.94], [3.43, 0.7, 35.31], [2.33, 3.52, 34.81], [4.65, 13.68, 34.78], [1.04, 1.39, 34.18], [4.69, 4.23, 33.61], [2.3, 14.4, 33.54], [3.44, 2.05, 33.05], [4.59, 15.09, 32.47], [2.24, 4.99, 32.42], [1.09, 2.93, 31.65], [2.31, 13.27, 31.07], [2.22, 0.65, 31.28], [3.47, 3.6, 30.68], [4.68, 13.99, 30.13], [4.61, 1.36, 30.27], [0.07, 6.36, 29.19]], "largest_force_eV_per_A": 0.056}, "notes_on_the_results": {"warnings": ["The joined cell has rearranged, moving an atom of Si in TaSi₂ by 2.4 Å, and another search could end elsewhere."]}, "run_times": ["structure search with the learned potential PET-MAD and D3 (132 atoms): 328 s on 16 vCPUs (AMD EPYC).", "r²SCAN+rVV10 potentials and edges of a bulk crystal in our DFT code (12 atoms): 7 s on 16 vCPUs (AMD EPYC).", "HSE06 band edges of a bulk crystal in our DFT code (12 atoms): 19 s on 16 vCPUs (Intel Xeon).", "r²SCAN+rVV10 relaxation of a slab in our DFT code, 7 runs (60 to 132 atoms): 77 to 796 s each on 16 vCPUs (AMD EPYC, Intel Xeon).", "r²SCAN+rVV10 single point of a slab in our DFT code, 7 runs (60 to 132 atoms): 44 to 327 s each on 16 vCPUs (AMD EPYC, Intel Xeon)."]}